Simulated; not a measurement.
{"series": "Adsorption of trimethylsilyl compounds, Me3SiX, on bare anatase TiO₂(101), beyond DFT", "what_changes": "the group X", "about": "These values are gathered from the members' own records, and the series may have further members that aren't given here. A pair of members is compared in the methods that have both. The methods disagree on it if two put it in opposite orders, each by more than any stated margin, and it's otherwise too close to tell if one is within that margin. Signs are counted likewise. A percentage is null where the mean size is within the margin. Agreement between methods doesn't show that they're right.", "quantities": [{"quantity": "adsorption energy, in eV", "methods_and_checks": ["Plane-wave PAW DFT, with one adsorbate in a periodic slab's cell. A learned potential proposed the poses, r²SCAN+rVV10 relaxed the best, and the other functionals took its lowest structure, which they relaxed again on metals and left as it was elsewhere, so another form may be lower in them. Each value is for the lowest structure found in which the adsorbate stays whole, counted from the clean slab and the free adsorbate, and is negative for binding. A member that reacted in every start, or in effect in its lowest structure, is missing. Reactions weren't searched for and no barrier was calculated, so a member with no remark on a lower product may be only metastable too. Members can also differ in their cell, as each one's coverage shows, and unlike surfaces in their slab's thickness and in how fully they're ended. The methods beyond DFT are single points on r²SCAN+rVV10's structures. The RPA takes the whole slab and PBEsol's orbitals, and rSE adds renormalised single excitations. A CCSD(T)-corrected value is RPA+rSE's on the slab, or failing that r²SCAN+rVV10's, plus CCSD(T)'s difference from it on a capped cluster."], "members": [{"member": "SiMe3Cl", "note": "0.9 per nm²; Cl bonded to the surface's Ti at 2.78 Å; the search also met a lower product of a reaction, at -1.34 eV in r²SCAN+rVV10; in r²SCAN+rVV10 its class is unchecked against measurements; in RPA+rSE its class is unchecked against measurements", "RPA+rSE": -0.83, "RPA": -0.58, "r²SCAN+rVV10": -0.75, "rev-vdW-DF2": -0.61, "RPBE-D3": -0.66, "HSE06-D3": -0.89, "ωB97M-V": -0.8}, {"member": "SiMe3(OMe)", "note": "0.9 per nm²; O bonded to the surface's Ti at 2.27 Å; in r²SCAN+rVV10 its class is unchecked against measurements; in RPA+rSE its class is unchecked against measurements", "RPA+rSE": -1.3, "RPA": -0.93, "r²SCAN+rVV10": -1.13, "rev-vdW-DF2": -0.92, "RPBE-D3": -0.99, "HSE06-D3": -1.22, "ωB97M-V": -1.2}, {"member": "SiMe3(NMe2)", "note": "0.9 per nm²; N bonded to the surface's Ti at 2.39 Å; in r²SCAN+rVV10 its class is unchecked against measurements; in RPA+rSE its class is unchecked against measurements", "RPA+rSE": -1.5, "RPA": -1.04, "r²SCAN+rVV10": -1.25, "rev-vdW-DF2": -1.02, "RPBE-D3": -1.19, "HSE06-D3": -1.37, "ωB97M-V": -1.32}], "agreement": {"margin": 0.05, "all methods": {"on_each_member's_sign": {"agree": 3, "disagree": 0}, "on_each_pair's_order": {"agree": 3, "disagree": 0}}, "RPA against RPA+rSE": {"on_each_member's_sign": {"agree": 3, "disagree": 0}, "on_each_pair's_order": {"agree": 3, "disagree": 0}, "mean_difference": 0.36, "mean_absolute_difference_as_percent_of_the_mean_size": 29.8, "mean_absolute_difference_in_changes_between_members_as_percent_of_their_mean_size": 31.3}, "r²SCAN+rVV10 against RPA+rSE": {"on_each_member's_sign": {"agree": 3, "disagree": 0}, "on_each_pair's_order": {"agree": 3, "disagree": 0}, "mean_difference": 0.167, "mean_absolute_difference_as_percent_of_the_mean_size": 13.8, "mean_absolute_difference_in_changes_between_members_as_percent_of_their_mean_size": 25.4}, "rev-vdW-DF2 against RPA+rSE": {"on_each_member's_sign": {"agree": 3, "disagree": 0}, "on_each_pair's_order": {"agree": 3, "disagree": 0}, "mean_difference": 0.36, "mean_absolute_difference_as_percent_of_the_mean_size": 29.8, "mean_absolute_difference_in_changes_between_members_as_percent_of_their_mean_size": 38.8}, "RPBE-D3 against RPA+rSE": {"on_each_member's_sign": {"agree": 3, "disagree": 0}, "on_each_pair's_order": {"agree": 3, "disagree": 0}, "mean_difference": 0.263, "mean_absolute_difference_as_percent_of_the_mean_size": 21.8, "mean_absolute_difference_in_changes_between_members_as_percent_of_their_mean_size": 20.9}, "HSE06-D3 against RPA+rSE": {"on_each_member's_sign": {"agree": 3, "disagree": 0}, "on_each_pair's_order": {"agree": 3, "disagree": 0}, "mean_difference": 0.05, "mean_absolute_difference_as_percent_of_the_mean_size": 7.4, "mean_absolute_difference_in_changes_between_members_as_percent_of_their_mean_size": 28.4}, "ωB97M-V against RPA+rSE": {"on_each_member's_sign": {"agree": 3, "disagree": 0}, "on_each_pair's_order": {"agree": 3, "disagree": 0}, "mean_difference": 0.103, "mean_absolute_difference_as_percent_of_the_mean_size": 8.5, "mean_absolute_difference_in_changes_between_members_as_percent_of_their_mean_size": 22.4}}}]}